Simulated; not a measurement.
{"material": "Fm-3m Co₂FeAl(100) on Pmc2₁ AlInN₂(100) [wurtzite (11-20)]", "family": "metals on semiconductors and insulators", "design": {"substrate": "AlInN2", "film": "Co2FeAl", "fit": 1}, "method": "One abrupt interface between two stoichiometric slabs in vacuum, at 0 K, with the film strained to the substrate. Indices are on the axes of each space group's standard setting. Each crystal was relaxed beforehand in r²SCAN+rVV10 in VASP. The learned potential PET-MAD ranked its faces and endings, and with D3 chose the arrangement, and but for magnetic metals and some other magnets set the film's thinning and inner displacements and each slab's far face, which DFT holds as they are. r²SCAN+rVV10 in our DFT code (PAW, 480 eV, dipole correction) relaxed up to 6 Å on each side of the interface, and the same atoms of each slab alone, for up to three pairs of endings. The values are those of the pair with the highest work of separation less the cost of its two cuts, which is the potential's less what the bare slabs gain in DFT. Band edges are those of the unstrained bulk crystals in HSE06, plus any spin–orbit shift from r²SCAN in VASP, lined up by the atoms' potentials in each slab's middle, and followed to the interface along any field there.", "check_against_measurements": {"summary": "The barriers were compared with published measurements on 249 pairs, whatever face was measured and with a pair's two barriers related by its measured gap, and were 0.45 eV off for electrons and 0.53 for holes (root mean square), with the largest misses on wide gaps. Their differences between two substrates under one metal beat predicting none, though for electrons only narrowly without the gaps of over 5 eV, but those between two metals on one substrate didn't: they were 0.44 eV off against 0.38, though 70% of those measured at 0.2 eV or more had the right sign. The works were compared with those of 62 pairs, mostly from liquid drops on ceramics or glass and then raised by 28% (the median by which the solid metals' calculated surface energies exceed their liquids' measured surface tensions), and were 0.76 J/m² too high on average, most of all on nitrides, SiC and diamond, and their differences were worse than predicting none (1.04 against 0.54 J/m²). The dipole is unchecked. Where two metals' barriers were calculated to differ by 0.65 eV or more, the measured difference was typically a third of that, so a ranking of metals is the calculation's, and may not hold in real contacts. The 25 electron barriers that were calculated at 0.6 eV or less, with 1.5 eV or more for holes, were 0.5 eV too low on average. About a fifth of the library was added after this comparison: most of its magnets, ordered alloys and semimetals, every crystal of over 24 atoms, and those with Pr, Nd or a noble gas. Eleven electron barriers with those metals, seven of them Cr's, were then 0.77 eV off, or 0.43 without Cr on BN, which was 2.2 eV too low. Three more were stopped unfinished.", "properties": {"electron barrier": {"bar": "missed, with an error in a change of substrate of 0.63 eV, against a bar of 0.40 and 1.31 for predicting no change", "least_change_taken_as_resolved": "0.65 eV"}, "hole barrier": {"bar": "missed, with an error in a change of substrate of 0.80 eV, against a bar of 0.40 and 1.71 for predicting no change", "least_change_taken_as_resolved": "0.8 eV"}}, "failed": {"a barrier's change between two metals on one substrate": "an error of 0.44 eV, against a bar of 0.40 and 0.38 for predicting no change", "work of separation": "an error in a change of 1.04 J/m², against a bar of 0.45 and 0.54 for predicting no change"}}, "known_limit": "Against measurements of liquid metals on crystals with a gap, this method's works of separation did worse than predicting no change. They are those of ideal, clean faces, and can be many times the measured ones, above all on diamond, SiC and nitrides.", "warnings": ["Under this face, AlInN₂'s ordered cell has planes with unlike shares of In and Al, where a random alloy's are alike. So its bare levels and the values belong to this ordering and ending, and needn't be the alloy's.", "AlInN₂ is a small ordered cell, which stands for a crystal whose mixed atoms are usually disordered. Its gap and band edges may differ from a random one's by a few tenths of an eV.", "Nothing tests how far the two crystals would react in time, or whether this interface could be grown. Other faces, endings or oxygen contents can give very different values."], "substrate": {"formula": "AlInN2", "space_group": "Pmc2_1", "lattice_lengths_A": [3.288, 5.762, 5.368], "face": "(100)", "cells_in_the_ending": 1, "outer_planes_before_relaxing": "Al₂N₂, In₂N₂ at 1.6 Å", "on_the_relaxed_bare_face": "each element's outermost atom lies at a depth of 0.0 Å for N, 0.3 Å for Al and 1.6 Å for In", "hse06_gap_eV": 2.51, "r2scan_rvv10_gap_without_spin_orbit_coupling_eV": 1.75, "spin_orbit_coupling_included": true, "bare_ionisation_energy_eV": 6.79, "bare_electron_affinity_eV": 4.28}, "film": {"formula": "Co2FeAl", "space_group": "Fm-3m", "lattice_lengths_A": [5.644, 5.644, 5.644], "face": "(100)", "cells_in_the_ending": 1, "outer_planes_before_relaxing": "Co₂, FeAl at 1.4 Å, Co₂ at 2.8 Å", "on_the_relaxed_bare_face": "each element's outermost atom lies at a depth of 0.0 Å for Co, 1.5 Å for Al and 1.6 Å for Fe", "note": "The lattice lengths are the unstrained crystal's, and the bare levels the strained film's.", "bare_work_function_eV": 4.2}, "fit": "2 cells of Co₂FeAl(100) on 1 of AlInN₂(100), with [010] along [001], in 30.9 Å² and 88 atoms; the film is strained by +2.1% and −4.9% in the plane and +1.5% along its normal", "values": {"electron_barrier_eV": 0.32, "hole_barrier_eV": 2.19, "work_of_separation_J_per_m2": 2.37, "shortest_distance_across_A": 1.89, "interface_dipole_eV": -0.4}, "standard_errors": {}, "definitions": {"electron_barrier_eV": "The substrate's conduction edge less the Fermi level.", "hole_barrier_eV": "The Fermi level less the substrate's valence edge.", "work_of_separation_J_per_m2": "The energy to part the interface into two relaxed slabs, with the film still strained.", "shortest_distance_across_A": "The shortest distance between an atom of the substrate and one of the film.", "interface_dipole_eV": "How far joining raises the film's levels against the substrate's, from where a common vacuum level puts them."}, "search": ["the learned potential PET-MAD, with D3's dispersion, relaxed 32 placings of 4 pairs of endings, and has a work of separation of 2.33 J/m² for this one", "AlInN₂ ends, before relaxing and in one cell of its face, in Al₂N₂, In₂N₂ at 1.6 Å", "Co₂FeAl ends, before relaxing and in one cell of its face, in Co₂, FeAl at 1.4 Å, Co₂ at 2.8 Å", "AlInN₂'s indices are on its ordered cell's axes, and its (100) is the (11-20) face of its parent wurtzite", "the potential has no spin, and was given Ni in place of Co and Cr in place of Fe", "in the search, ferromagnetic Co₂FeAl kept its bulk's structure throughout"], "other_endings": ["in the same DFT with AlInN₂ ending in In₂N₂, Al₂N₂ at 1.6 Å and Co₂FeAl ending in FeAl, Co₂ at 1.4 Å, FeAl at 2.8 Å, which ranks 0.32 J/m² behind: electron barrier 0.67 eV, hole barrier 1.85 eV, dipole +0.23 eV and work of separation 2.03 J/m², with a bare ionisation energy of 5.71 eV for AlInN₂, a bare work function of 4.10 eV for Co₂FeAl and Fe–N nearest across (its joined cell's furthest atom, of Fe, moved 0.27 Å)", "in the same DFT with Co₂FeAl ending in FeAl, Co₂ at 1.4 Å, FeAl at 2.8 Å, which ranks 0.42 J/m² behind: electron barrier 0.32 eV, hole barrier 2.20 eV, dipole −0.50 eV and work of separation 1.92 J/m², with a bare work function of 4.10 eV for Co₂FeAl and Fe–N nearest across (its joined cell's furthest atom, of Al, moved 0.19 Å)"], "bonding": "shortest distance across 1.89 Å (Co–N, the film's atom first); contacts within 1.17 times their covalent radii and 0.7 Å of both atoms' shortest: Co–N 9.7 per nm² at 1.89–2.08 Å, Co–Al 6.5 per nm² at 2.34–2.54 Å", "structure": {"cell_A": [[5.368, 0.0, 0.0], [0.0, 5.762, 0.0], [0.0, 0.0, 46.08]], "symbols": "In In N N Al Al N N In In N N Al Al N N In In N N Al Al N N In In N N Al Al N N In In N N Al Al N N In In N N Al Al N N Fe Al Co Co Fe Al Co Co Fe Al Co Co Fe Al Co Co Fe Al Co Co Fe Al Co Co Fe Al Co Co Fe Al Co Co Fe Al Co Co Fe Al Co Co", "substrate_atoms": 48, "positions_from_the_learned_potential_A": [[0.07, 4.85, 6.75], [2.76, 0.91, 6.75], [2.13, 4.69, 6.71], [4.81, 1.07, 6.71], [2.67, 3.81, 8.27], [5.36, 1.95, 8.27], [4.55, 3.65, 8.25], [1.87, 2.11, 8.25], [5.36, 4.75, 9.93], [2.67, 1.01, 9.93], [2.18, 4.67, 9.94], [4.86, 1.1, 9.93], [2.7, 3.81, 11.57], [0.01, 1.96, 11.57], [4.57, 3.65, 11.57], [1.89, 2.11, 11.57], [0.0, 4.75, 13.21], [2.69, 1.01, 13.21], [2.19, 4.67, 13.21], [4.87, 1.09, 13.21], [2.7, 3.81, 14.85], [0.01, 1.96, 14.85], [4.57, 3.65, 14.85], [1.89, 2.11, 14.85], [0.0, 4.75, 16.5], [2.69, 1.01, 16.5], [2.19, 4.67, 16.5], [4.87, 1.09, 16.5], [2.7, 3.81, 18.14], [0.01, 1.96, 18.14], [4.57, 3.65, 18.14], [1.89, 2.11, 18.14], [0.0, 4.75, 19.79], [2.69, 1.01, 19.79], [2.19, 4.67, 19.79], [4.87, 1.09, 19.79], [2.7, 3.8, 21.4], [0.02, 1.97, 21.38], [4.59, 3.68, 21.49], [1.9, 2.1, 21.45], [5.36, 4.76, 23.17], [2.67, 0.99, 23.1], [2.16, 4.69, 23.02], [4.82, 1.07, 22.98], [2.65, 3.8, 24.59], [5.36, 2.05, 24.44], [4.48, 3.65, 24.87], [1.8, 2.16, 24.62], [0.18, 3.49, 39.37], [0.18, 0.6, 39.37], [1.52, 4.93, 37.94], [4.21, 4.93, 37.94], [0.18, 0.6, 36.51], [0.18, 3.49, 36.51], [4.21, 4.93, 35.08], [1.52, 4.93, 35.08], [0.18, 3.49, 33.64], [0.18, 0.6, 33.64], [1.52, 4.93, 32.21], [4.21, 4.93, 32.21], [0.18, 0.6, 30.78], [0.18, 3.49, 30.78], [4.21, 4.93, 29.35], [1.52, 4.93, 29.35], [0.18, 3.49, 27.91], [0.18, 0.6, 27.91], [1.52, 4.93, 26.48], [4.21, 4.93, 26.48], [2.87, 0.6, 39.37], [2.87, 3.49, 39.37], [4.21, 2.04, 37.94], [1.52, 2.04, 37.94], [2.87, 3.49, 36.51], [2.87, 0.6, 36.51], [1.52, 2.04, 35.08], [4.21, 2.04, 35.08], [2.87, 0.6, 33.64], [2.87, 3.49, 33.64], [4.21, 2.04, 32.21], [1.52, 2.04, 32.21], [2.87, 3.49, 30.78], [2.87, 0.6, 30.78], [1.52, 2.04, 29.35], [4.21, 2.04, 29.35], [2.87, 0.6, 27.91], [2.87, 3.49, 27.91], [4.21, 2.04, 26.48], [1.52, 2.04, 26.48]], "relaxed_positions_A": [[0.07, 4.85, 6.75], [2.76, 0.91, 6.75], [2.13, 4.69, 6.71], [4.81, 1.07, 6.71], [2.67, 3.81, 8.27], [5.36, 1.95, 8.27], [4.55, 3.65, 8.25], [1.87, 2.11, 8.25], [5.36, 4.75, 9.93], [2.67, 1.01, 9.93], [2.18, 4.67, 9.94], [4.86, 1.1, 9.93], [2.7, 3.81, 11.57], [0.01, 1.96, 11.57], [4.57, 3.65, 11.57], [1.89, 2.11, 11.57], [0.0, 4.75, 13.21], [2.69, 1.01, 13.21], [2.19, 4.67, 13.21], [4.87, 1.09, 13.21], [2.7, 3.81, 14.85], [0.01, 1.96, 14.85], [4.57, 3.65, 14.85], [1.89, 2.11, 14.85], [0.0, 4.75, 16.5], [2.69, 1.01, 16.5], [2.19, 4.67, 16.5], [4.87, 1.09, 16.5], [2.7, 3.81, 18.14], [0.01, 1.96, 18.14], [4.57, 3.65, 18.14], [1.89, 2.11, 18.14], [0.0, 4.75, 19.79], [2.69, 1.01, 19.79], [2.19, 4.67, 19.79], [4.87, 1.09, 19.79], [2.7, 3.8, 21.42], [0.02, 1.97, 21.39], [4.59, 3.67, 21.48], [1.9, 2.1, 21.44], [5.36, 4.73, 23.2], [2.67, 1.01, 23.12], [2.15, 4.7, 23.02], [4.82, 1.05, 22.97], [2.61, 3.86, 24.65], [5.33, 1.92, 24.52], [4.45, 3.59, 24.85], [1.77, 2.2, 24.61], [0.4, 3.79, 39.38], [0.4, 0.91, 39.38], [1.74, 5.23, 37.95], [4.43, 5.23, 37.95], [0.4, 0.91, 36.52], [0.4, 3.79, 36.52], [4.43, 5.23, 35.08], [1.74, 5.23, 35.08], [0.4, 3.79, 33.65], [0.4, 0.91, 33.65], [1.74, 5.23, 32.22], [4.43, 5.23, 32.22], [0.4, 0.91, 30.79], [0.41, 3.78, 30.79], [4.43, 5.22, 29.38], [1.74, 5.24, 29.37], [0.42, 3.81, 27.92], [0.33, 0.9, 27.94], [1.71, 5.33, 26.52], [4.54, 5.03, 26.25], [3.08, 0.91, 39.38], [3.08, 3.79, 39.38], [4.43, 2.35, 37.95], [1.74, 2.35, 37.95], [3.08, 3.79, 36.52], [3.08, 0.91, 36.52], [1.74, 2.35, 35.08], [4.43, 2.35, 35.08], [3.08, 0.91, 33.65], [3.08, 3.79, 33.65], [4.43, 2.35, 32.22], [1.74, 2.35, 32.22], [3.08, 3.79, 30.79], [3.09, 0.91, 30.79], [1.75, 2.33, 29.32], [4.42, 2.37, 29.36], [3.12, 0.87, 27.91], [3.06, 3.85, 27.92], [4.39, 2.44, 26.59], [1.77, 2.18, 26.5]], "largest_force_eV_per_A": 0.054}, "run_times": ["structure search with the learned potential PET-MAD and D3 (88 atoms): 249 s on 16 vCPUs (AMD EPYC).", "r²SCAN+rVV10 potentials and edges of a bulk crystal in our DFT code (8 atoms): 5 s on 16 vCPUs (AMD EPYC).", "HSE06 band edges of a bulk crystal in our DFT code (8 atoms): 9 s on 16 vCPUs (AMD EPYC).", "r²SCAN+rVV10 relaxation of a slab in our DFT code, 8 runs (40 to 88 atoms): 31 to 1,955 s each on 16 vCPUs (AMD EPYC, Intel Xeon).", "r²SCAN+rVV10 single point of a slab in our DFT code, 7 runs (40 to 88 atoms): 29 to 726 s each on 16 vCPUs (AMD EPYC, Intel Xeon)."]}